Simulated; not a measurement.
{"material": "Fm-3m TiN(100) on I4/mmm KrF₂(112)", "family": "metals on semiconductors and insulators", "design": {"substrate": "KrF2", "film": "TiN", "fit": 1}, "method": "Our DFT code. r²SCAN+rVV10 with PAW at 480 eV and a dipole correction, on two stoichiometric slabs that meet at one interface, in vacuum. A metal's slab is about 12 Å thick, and another's about 18 to 22 Å, or less in the densest crystals. The learned potential PET-MAD, with D3, thins the strained film, relaxes each slab's far face, and searches the placings of a few stored endings. It moves a magnetic metal, and some other magnets, only as a whole, and those thin as a usual metal does. For up to three pairs of endings, DFT then relaxes up to 6 Å on each side of the interface, with the rest of the film rigid, and the same atoms of each slab alone. The values are those of the pair with the highest work of separation less the cost of its two cuts, which is the potential's less what the bare slabs gain in DFT. Band edges are the unstrained bulk crystals' in HSE06, plus spin–orbit shifts from r²SCAN in VASP where an element is as heavy as Cu (in a magnet, only with Se, Br, Te or I). They are lined up by the atoms' potentials in each slab's middle, and followed to the interface along any field there. Where a metal's carriers enter r²SCAN's own bands, they are read just behind the relaxed atoms. The crystals were relaxed once beforehand in VASP's r²SCAN+rVV10, and PET-MAD ranked their faces.", "check_against_measurements": {"summary": "The barriers were compared with published measurements on 249 pairs, whatever face was measured and with a pair's two barriers related by its measured gap, and were 0.45 eV off for electrons and 0.53 for holes (root mean square), with the largest misses on wide gaps. Their differences between two substrates under one metal beat predicting none, though for electrons only narrowly without the gaps of over 5 eV, but those between two metals on one substrate didn't: they were 0.44 eV off against 0.38, though 70% of those measured at 0.2 eV or more had the right sign. The works were compared with those of 62 pairs, mostly from liquid drops on ceramics or glass and then raised by 28% (the median by which the solid metals' calculated surface energies exceed their liquids' measured surface tensions), and were 0.76 J/m² too high on average, most of all on nitrides, SiC and diamond, and their differences were worse than predicting none (1.04 against 0.54 J/m²). The dipole is unchecked. Where two metals' barriers were calculated to differ by 0.65 eV or more, the measured difference was typically a third of that, so a ranking of metals is the calculation's, and may not hold in real contacts. The 25 electron barriers that were calculated at 0.6 eV or less, with 1.5 eV or more for holes, were 0.5 eV too low on average. About a fifth of the library was added after this comparison: most of its magnets, ordered alloys and semimetals, every crystal of over 24 atoms, and those with Pr, Nd or a noble gas. Eleven electron barriers with those metals, seven of them Cr's, were then 0.77 eV off, or 0.43 without Cr on BN, which was 2.2 eV too low. Three more were stopped unfinished.", "properties": {"electron barrier": {"bar": "missed, with an error in a change of substrate of 0.63 eV, against a bar of 0.40 and 1.31 for predicting no change", "least_change_taken_as_resolved": "0.65 eV"}, "hole barrier": {"bar": "missed, with an error in a change of substrate of 0.80 eV, against a bar of 0.40 and 1.71 for predicting no change", "least_change_taken_as_resolved": "0.8 eV"}}, "failed": {"a barrier's change between two metals on one substrate": "an error of 0.44 eV, against a bar of 0.40 and 0.38 for predicting no change", "work of separation": "an error in a change of 1.04 J/m², against a bar of 0.45 and 0.54 for predicting no change"}}, "known_limit": "Against measurements of liquid metals on crystals with a gap, this method's works of separation did worse than predicting no change. They are those of ideal, clean faces, and can be many times the measured ones, above all on diamond, SiC and nitrides. Our DFT code often warns that a k-mesh, which is shifted off Γ, lacks the crystal's symmetry. For 107 bulk crystals with that warning, the HSE06 gaps were within 0.1 eV of VASP's. Its effect on the slabs is untested.", "no_result": "In the learned potential PET-MAD the two crystals' atoms mix at once, so the search found no abrupt interface.", "run_times": ["r²SCAN+rVV10 potentials and edges of a bulk crystal in our DFT code (3 atoms): 4 s on 16 vCPUs (AMD EPYC).", "HSE06 band edges of a bulk crystal in our DFT code (3 atoms): 5 s on 16 vCPUs (AMD EPYC)."]}